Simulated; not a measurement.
{"property": "local vibrational modes of a defect", "host": "α-quartz SiO₂", "formula": "SiO2", "defect": "C on a site of Si paired with N on a site of O", "symbol": "C_Si–N_O", "charge": "0", "space_group_of_the_host": "P3_221", "series": ["Local modes of C on a site of Si paired with another defect, in α-quartz SiO₂", "Local modes of C_Si–N_O in α-quartz SiO₂, by charge", "Local modes of C_Si–N_O(0) across hosts"], "method": "Every value is calculated by DFT, and not measured, in the plane-wave PAW program VASP 6.6.1, and is in the meta-GGA r²SCAN unless it's under another method's name. The cell has 72 sites, on the lattice of r²SCAN in our DFT code, with one mean-value k-point, a cutoff of 500 eV and the PAW files C_GW_new, N_GW_new, O_GW_new and Si. Each run began with a rough one in PBEsol. The form and spin that it starts from were the lowest at this charge in HSE06, in a search of many sites, shapes and spins in our DFT code, on an earlier build, in which this charge is stable for some Fermi levels. That leaves out states whose carrier spreads into the host's bands. Such a search misses a lower form in about 4% of cases. r²SCAN relaxed that start, and moved each light atom (C#1 and N#2) by ±0.02 Å along three axes. The other force constants began as the perfect supercell's in r²SCAN, with guessed springs for new bonds. Those that a local mode needs were then calculated, by further moves along it, until at least 95% of it lay along calculated moves. That analysis is by our own code. To compare methods, the screened hybrid HSE06 and the GGAs PBEsol and RPBE were each set to relax the defect in that cell, and to move it there along the highest of those modes, up to three (only the highest of a degenerate set), allowing for a small change in their shape. All keep that one lattice. Each method's own would change its values. There is no dispersion term, spin–orbit coupling, temperature or zero-point expansion of the lattice.", "lab_check": "For modes of heavier atoms, r²SCAN passed a check against 45 measured lines in semiconductors, with none in an oxide. It found no mode for one. Its harmonic values of the rest were 2.0% off on average and 9% at worst, and its changes between defects in one host were 8% off, with the right sign in 269 of the 270 that were over 3%. HSE06 was about 2% off, and PBEsol and RPBE 3 to 4% too low. Over both H and heavier atoms, 45 isotope shifts were 4.6% off. Most of the measured lines were read in abstracts, reviews and tables, and no mode in a gap of the host's bands was among them.", "known_error": "In 95 defects in oxides, nitrides and other crystals with wide gaps, a cell of about twice this size changed local modes by 0.5% on average and 2.6% at most, but for one that relaxed otherwise. A 2×2×2 k-mesh changed those of about 120 defects by 0.2% on average and 3% at most. Harder PAW files at 950 eV changed 115 defects' modes by 0.5% on average and 7% at most. Moving every atom changed three defects' by at most 0.2%. A mode near a band's edge can count as local in one cell and not in another, and one can be missed if it's weakly localised, above all in a gap, or if it lies mostly on a displaced neighbour. Under 1,000 cm⁻¹ HSE06's values, which come from its forces, are now and then rough. ", "definitions": "A local mode here lies outside the perfect crystal's phonon bands (over 1% above their top, or in a gap and 2.5% clear of them), and has at least 30% of its kinetic energy on the light atoms and their neighbours. The defect's other atoms may have modes of their own, which are given apart, and only where they were calculated and lie over 2% above the bands. The point group is that of the atoms within about 3 Å of the defect, to 0.05 Å. Modes that it makes degenerate are given as one, at their mean, since the cell's shape and its k-points can split them, and can lower the point group too. Wavenumbers are harmonic unless they're called anharmonic, and are for each element's commonest isotope. Whether a mode shows in infrared absorption or Raman scattering isn't calculated. A light atom's force constants and own wavenumbers are with every other atom held, along its three principal axes, and aren't lines of a spectrum. Its quartiles are those of the wavenumbers among which its kinetic energy along that axis is shared once all atoms move. Inside the host's bands these are rough, since they rest mostly on the perfect crystal's force constants, and are no sharp lines. A small v is a vacancy.", "structure_in_r²SCAN": {"shape": "One C lies on a 4-fold site of Si, with 3 O at 1.40 Å and 1 N at 1.42 Å. One N lies on a 2-fold site of O, with 1 C at 1.42 Å, 1 Si at 1.74 Å and 1 O at 2.27 Å. Those two atoms are 1.42 Å apart.", "point_group": "C1", "atoms_Å": {"C#1": "0.000 0.000 0.000", "N#2": "0.038 -0.880 -1.119", "O#3": "1.258 0.270 0.546", "O#4": "-0.511 1.248 -0.376", "O#5": "-0.831 -0.607 0.956", "Si#6": "1.066 -2.167 -1.668", "Si#7": "-1.315 1.874 -1.664", "Si#8": "2.327 -0.230 1.676"}, "largest_force_left_eV/Å": 0.008}, "electrons_in_r²SCAN": {"net_spin_μB": 1, "moments_in_the_atoms'_spheres_μB": {"N#2": 0.63, "O#5": 0.06}, "least_gap_within_one_spin_at_the_k_point_eV": 2.0, "energies_of_other_net_spins_above_it_unrelaxed_eV": {"3 μB": 6.71}}, "top_of_the_host's_phonon_bands_in_r²SCAN": "1226 cm⁻¹, from the force constants of a perfect cell of 144 sites. Those lack the long-range field of the longest longitudinal optical waves, which may lie higher, or in a gap. Without that field a gap among the optical bands can also close, and a mode in it then isn't listed.", "local_modes": [{"r²SCAN_wavenumber_cm⁻¹": 986, "degeneracy": 1, "lies": "in the gap between the host's phonon bands, from 861 to 1062 cm⁻¹", "shares_of_its_kinetic_energy": {"C#1": 0.52, "O#4": 0.17, "O#3": 0.07}, "moves_for_a_longest_of_1": {"C#1": "0.59 -0.56 0.58", "N#2": "-0.09 0.08 -0.04", "O#3": "-0.26 0.03 -0.19", "O#4": "-0.23 0.35 -0.26", "O#5": "0.04 0.07 -0.15", "Si#7": "0.00 -0.03 0.06"}, "changes_of_bonds_with_those_moves": {"C#1–O#3": -0.96, "C#1–O#4": 1.33, "C#1–O#5": -0.44, "N#2–Si#6": 0.11}, "direction_of_C#1's_move": "55° from the c axis", "isotopes_in_r²SCAN": [{"change": "¹³C in place of ¹²C at C#1", "wavenumber_cm⁻¹": 969, "shift_cm⁻¹": -17.3}, {"change": "¹⁸O in place of ¹⁶O at O#4", "wavenumber_cm⁻¹": 981, "shift_cm⁻¹": -5.4}], "by_method_cm⁻¹": {"r²SCAN": 986, "HSE06": 1041, "PBEsol": 972, "RPBE": 934}, "methods'_range_as_%_of_their_mean": 10.9}, {"r²SCAN_wavenumber_cm⁻¹": 978, "degeneracy": 1, "lies": "in the gap between the host's phonon bands, from 861 to 1062 cm⁻¹", "motion": "It mainly stretches O#5–C#1.", "shares_of_its_kinetic_energy": {"C#1": 0.33, "O#5": 0.32, "O#3": 0.09, "O#4": 0.03}, "moves_for_a_longest_of_1": {"C#1": "0.86 0.36 -0.37", "N#2": "0.04 -0.11 -0.11", "O#3": "-0.38 0.03 -0.23", "O#4": "0.07 -0.18 0.20", "O#5": "-0.68 -0.07 0.51", "Si#6": "-0.02 0.06 0.02", "Si#7": "-0.03 0.05 -0.06", "Si#8": "0.06 0.01 0.06"}, "changes_of_bonds_with_those_moves": {"C#1–O#3": -1.12, "C#1–O#4": -0.35, "C#1–O#5": 1.69, "N#2–Si#6": -0.2}, "direction_of_C#1's_move": "68° from the c axis", "isotopes_in_r²SCAN": [{"change": "¹³C in place of ¹²C at C#1", "wavenumber_cm⁻¹": 965, "shift_cm⁻¹": -13.1}, {"change": "¹⁸O in place of ¹⁶O at O#5", "wavenumber_cm⁻¹": 960, "shift_cm⁻¹": -18.2}], "by_method_cm⁻¹": {"r²SCAN": 978, "HSE06": 1033, "PBEsol": 960, "RPBE": 919}, "methods'_range_as_%_of_their_mean": 11.8}, {"r²SCAN_wavenumber_cm⁻¹": 904, "degeneracy": 1, "lies": "in the gap between the host's phonon bands, from 861 to 1062 cm⁻¹, but so near them that the longest longitudinal optical waves, which the cell lacks, may reach it", "shares_of_its_kinetic_energy": {"C#1": 0.25, "O#4": 0.24, "Si#7": 0.18, "N#2": 0.1, "O#3": 0.06, "O#5": 0.05, "Si#6": 0.05}, "moves_for_a_longest_of_1": {"C#1": "0.05 0.98 -0.17", "N#2": "-0.19 0.35 0.42", "O#3": "-0.25 -0.28 -0.14", "O#4": "-0.42 0.16 -0.72", "O#5": "0.19 -0.32 0.01", "Si#6": "0.15 -0.20 -0.13", "Si#7": "0.28 -0.20 0.43", "Si#8": "0.10 0.00 0.06"}, "changes_of_bonds_with_those_moves": {"C#1–O#3": -0.51, "C#1–O#4": -0.42, "C#1–O#5": 0.6, "N#2–Si#6": 0.78}, "direction_of_C#1's_move": "80° from the c axis", "isotopes_in_r²SCAN": [{"change": "¹³C in place of ¹²C at C#1", "wavenumber_cm⁻¹": 893, "shift_cm⁻¹": -10.1}, {"change": "¹⁵N in place of ¹⁴N at N#2", "wavenumber_cm⁻¹": 901, "shift_cm⁻¹": -2.6}], "by_method_cm⁻¹": {"r²SCAN": 904, "HSE06": 920, "PBEsol": 878, "RPBE": 859}, "methods'_range_as_%_of_their_mean": 6.9}, {"r²SCAN_wavenumber_cm⁻¹": 887, "degeneracy": 1, "lies": "in the gap between the host's phonon bands, from 861 to 1062 cm⁻¹, but so near them that the longest longitudinal optical waves, which the cell lacks, may reach it", "shares_of_its_kinetic_energy": {"C#1": 0.21, "O#3": 0.19, "Si#8": 0.18, "N#2": 0.14, "O#4": 0.1, "Si#6": 0.05, "Si#7": 0.04, "O#5": 0.02}, "moves_for_a_longest_of_1": {"C#1": "0.66 0.38 0.65", "N#2": "-0.48 0.57 0.15", "O#3": "0.61 -0.26 0.46", "O#4": "0.03 -0.59 0.11", "O#5": "-0.17 0.02 -0.21", "Si#6": "0.18 -0.26 -0.08", "Si#7": "-0.10 0.20 -0.15", "Si#8": "-0.42 0.15 -0.41"}, "changes_of_bonds_with_those_moves": {"C#1–O#3": -0.24, "C#1–O#4": -0.49, "C#1–N#2": 0.25, "N#2–Si#6": 1.08}, "direction_of_C#1's_move": "49° from the c axis", "isotopes_in_r²SCAN": [{"change": "¹³C in place of ¹²C at C#1", "no_value": "It then mixes with other modes, or no longer counts as local."}, {"change": "¹⁵N in place of ¹⁴N at N#2", "no_value": "It then mixes with other modes, or no longer counts as local."}]}], "light_atoms_in_r²SCAN": [{"atom": "C#1", "neighbours_Å": {"O#3": 1.398, "O#4": 1.4, "O#5": 1.404, "N#2": 1.424}, "principal_axes": [{"axis": "-0.10 0.65 0.76", "force_constant_eV/Å²": 42.0, "own_wavenumber_cm⁻¹": 976, "quartiles_cm⁻¹": [850, 1080, 1150]}, {"axis": "0.74 -0.46 0.49", "force_constant_eV/Å²": 37.3, "own_wavenumber_cm⁻¹": 920, "quartiles_cm⁻¹": [890, 990, 990]}, {"axis": "0.66 0.61 -0.43", "force_constant_eV/Å²": 31.8, "own_wavenumber_cm⁻¹": 849, "quartiles_cm⁻¹": [760, 900, 980]}]}, {"atom": "N#2", "neighbours_Å": {"C#1": 1.424, "Si#6": 1.737}, "angle_between_them_°": 136, "principal_axes": [{"axis": "-0.28 0.74 0.61", "force_constant_eV/Å²": 47.2, "own_wavenumber_cm⁻¹": 958, "quartiles_cm⁻¹": [850, 1060, 1140]}, {"axis": "-0.69 0.29 -0.67", "force_constant_eV/Å²": 12.6, "own_wavenumber_cm⁻¹": 495, "quartiles_cm⁻¹": [300, 480, 570]}, {"axis": "0.67 0.60 -0.43", "force_constant_eV/Å²": 6.55, "own_wavenumber_cm⁻¹": 357, "quartiles_cm⁻¹": [200, 290, 470]}]}], "bonds_by_method_Å": {"mean from C#1 to O#3, O#4 and O#5": {"r²SCAN": 1.401, "HSE06": 1.39, "PBEsol": 1.404, "RPBE": 1.417}, "N#2–C#1": {"r²SCAN": 1.424, "HSE06": 1.427, "PBEsol": 1.416, "RPBE": 1.427}}, "host_crystal": {"primitive_cell_Å": ["4.9192 0.0000 0.0000", "-2.4596 4.2602 0.0000", "0.0000 0.0000 5.4160"], "supercell_matrices": {"72 sites": [[-1, -2, -1], [1, 2, -1], [2, 0, -1]]}}, "run_times": ["r²SCAN relaxation, force constants and local modes, in VASP, in the small cell (72 atoms): 5,348 s on 16 vCPUs (AMD EPYC).", "HSE06 relaxation and displacements, in VASP, in the small cell (72 atoms): 4,405 s on 32 vCPUs (Intel Xeon).", "PBEsol relaxation and displacements, in VASP, in the small cell (72 atoms): 816 s on 16 vCPUs (Intel Xeon).", "RPBE relaxation and displacements, in VASP, in the small cell (72 atoms): 786 s on 16 vCPUs (AMD EPYC).", "r²SCAN single point at another spin, in VASP, in the small cell (72 atoms): 158 s on 16 vCPUs (AMD EPYC)."]}